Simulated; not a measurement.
{"series": "Light impurities in TiSi, at Si vacancies", "what_changes": "the guest", "about": "These values are gathered from the members' own records, and the series may have further members that aren't given here. A pair of members is compared in the methods that have both. The methods disagree on it if two put it in opposite orders, each by more than any stated margin, and it's otherwise too close to tell if one is within that margin. Signs are counted likewise. A percentage is null where the mean size is within the margin. Agreement between methods doesn't show that they're right.", "quantities": [{"quantity": "the static solution energy from the guest's element, with the removed atom going to its own pure element, in eV", "methods_and_checks": ["Calculated in VASP, in an ideal crystal, at r²SCAN's structures, which began from learned potentials' searches. The other methods are single points. We found no sound measurement for this sort of guest and host, so these values are unchecked."], "members": [{"member": "H", "note": "The guest's element is taken as H₂ gas.", "r²SCAN": 1.89, "r²SCAN+rVV10": 1.94, "PBEsol": 1.95, "RPBE": 1.85}, {"member": "He", "note": "The guest's element is taken as He gas.", "r²SCAN": 3.83, "r²SCAN+rVV10": 3.9, "PBEsol": 3.92, "RPBE": 3.77}, {"member": "B", "note": "The guest's element is taken as α-rhombohedral B.", "r²SCAN": 0.53, "r²SCAN+rVV10": 0.54, "PBEsol": 0.65, "RPBE": 0.54}, {"member": "C", "note": "The guest's element is taken as diamond, which is not its standard state.", "r²SCAN": 2.04, "r²SCAN+rVV10": 2.05, "PBEsol": 2.11, "RPBE": 1.99}, {"member": "N", "note": "The guest's element is taken as N₂ gas.", "r²SCAN": 0.72, "r²SCAN+rVV10": 0.64, "PBEsol": 0.71, "RPBE": 1.07}, {"member": "O", "note": "The guest's element is taken as O₂ gas.", "r²SCAN": -1.7, "r²SCAN+rVV10": -1.75, "PBEsol": -1.51, "RPBE": -1.23}, {"member": "F", "note": "The guest's element is taken as F₂ gas.", "r²SCAN": -1.32, "r²SCAN+rVV10": -1.32, "PBEsol": -0.84, "RPBE": -0.85}, {"member": "P", "note": "The guest's element is taken as P₂ gas, which is not its standard state.", "r²SCAN": -1.46, "r²SCAN+rVV10": -1.63, "PBEsol": -1.65, "RPBE": -1.03}, {"member": "S", "note": "The guest's element is taken as S₂ gas, which is not its standard state.", "r²SCAN": -0.28, "r²SCAN+rVV10": -0.46, "PBEsol": -0.59, "RPBE": 0.09}, {"member": "Ar", "note": "The guest's element is taken as Ar gas. Its own record lists a doubt.", "r²SCAN": 7.24, "r²SCAN+rVV10": 7.14, "PBEsol": 7.03, "RPBE": 7.39}, {"member": "Br", "note": "The guest's element is taken as Br₂ gas, which is not its standard state. In the lowest interstitial at least one of the host's atoms has left its own site, which may take a high barrier. The values assume that such an atom stays near, though it may go off altogether and leave the guest with a vacancy. By the quicker settings, the guest in the undisturbed crystal lies about 0.3 eV higher, and would have a higher solution energy, a stronger binding to vacancies and perhaps a lower barrier, by up to that much. Its own record lists a doubt.", "r²SCAN": 2.93, "r²SCAN+rVV10": 2.78, "PBEsol": 2.69, "RPBE": 3.17}, {"member": "I", "note": "The guest's element is taken as I₂ gas, which is not its standard state. In the lowest interstitial at least one of the host's atoms has left its own site, which may take a high barrier. The values assume that such an atom stays near, though it may go off altogether and leave the guest with a vacancy. By the quicker settings, the guest in the undisturbed crystal lies about 2.0 eV higher, and would have a higher solution energy, a stronger binding to vacancies and perhaps a lower barrier, by up to that much. Its own record lists a doubt.", "r²SCAN": 4.44, "r²SCAN+rVV10": 4.22, "PBEsol": 3.88, "RPBE": 4.56}], "agreement": {"margin": 0.03, "all methods": {"on_each_member's_sign": {"agree": 11, "disagree": 1}, "on_each_pair's_order": {"agree": 64, "disagree": 2}}, "r²SCAN+rVV10 against r²SCAN": {"on_each_member's_sign": {"agree": 12, "disagree": 0}, "on_each_pair's_order": {"agree": 66, "disagree": 0}, "mean_difference": -0.0675, "mean_absolute_difference_as_percent_of_the_mean_size": 3.8, "mean_absolute_difference_in_changes_between_members_as_percent_of_their_mean_size": 3.7}, "PBEsol against r²SCAN": {"on_each_member's_sign": {"agree": 12, "disagree": 0}, "on_each_pair's_order": {"agree": 64, "disagree": 2}, "mean_difference": -0.0425, "mean_absolute_difference_as_percent_of_the_mean_size": 8.9, "mean_absolute_difference_in_changes_between_members_as_percent_of_their_mean_size": 9.9}, "RPBE against r²SCAN": {"on_each_member's_sign": {"agree": 11, "disagree": 1}, "on_each_pair's_order": {"agree": 66, "disagree": 0}, "mean_difference": 0.205, "mean_absolute_difference_as_percent_of_the_mean_size": 9.7, "mean_absolute_difference_in_changes_between_members_as_percent_of_their_mean_size": 7.8}}}, {"quantity": "the static binding energy of an interstitial guest to the vacancy, positive where they attract, in eV", "methods_and_checks": ["Calculated in VASP, in an ideal crystal, at r²SCAN's structures, which began from learned potentials' searches. The other methods are single points. We found no sound measurement for this sort of guest and host, so these values are unchecked."], "members": [{"member": "H", "r²SCAN": 1.17, "r²SCAN+rVV10": 1.17, "PBEsol": 1.04, "RPBE": 1.07}, {"member": "He", "r²SCAN": 2.91, "r²SCAN+rVV10": 2.93, "PBEsol": 2.74, "RPBE": 2.73}, {"member": "B", "r²SCAN": 3.73, "r²SCAN+rVV10": 3.82, "PBEsol": 3.64, "RPBE": 3.34}, {"member": "C", "r²SCAN": 2.46, "r²SCAN+rVV10": 2.55, "PBEsol": 2.45, "RPBE": 2.13}, {"member": "N", "r²SCAN": 2.67, "r²SCAN+rVV10": 2.71, "PBEsol": 2.49, "RPBE": 2.38}, {"member": "O", "r²SCAN": 3.22, "r²SCAN+rVV10": 3.29, "PBEsol": 3.14, "RPBE": 2.95}, {"member": "F", "r²SCAN": 3.58, "r²SCAN+rVV10": 3.61, "PBEsol": 3.42, "RPBE": 3.33}, {"member": "P", "r²SCAN": 6.38, "r²SCAN+rVV10": 6.49, "PBEsol": 6.18, "RPBE": 5.71}, {"member": "S", "r²SCAN": 5.55, "r²SCAN+rVV10": 5.65, "PBEsol": 5.36, "RPBE": 4.9}, {"member": "Ar", "note": "Its own record lists a doubt.", "r²SCAN": 5.94, "r²SCAN+rVV10": 6.04, "PBEsol": 5.77, "RPBE": 5.38}, {"member": "Br", "note": "In the lowest interstitial at least one of the host's atoms has left its own site, which may take a high barrier. The values assume that such an atom stays near, though it may go off altogether and leave the guest with a vacancy. By the quicker settings, the guest in the undisturbed crystal lies about 0.3 eV higher, and would have a higher solution energy, a stronger binding to vacancies and perhaps a lower barrier, by up to that much. Its own record lists a doubt.", "r²SCAN": 6.44, "r²SCAN+rVV10": 6.55, "PBEsol": 6.28, "RPBE": 5.85}, {"member": "I", "note": "In the lowest interstitial at least one of the host's atoms has left its own site, which may take a high barrier. The values assume that such an atom stays near, though it may go off altogether and leave the guest with a vacancy. By the quicker settings, the guest in the undisturbed crystal lies about 2.0 eV higher, and would have a higher solution energy, a stronger binding to vacancies and perhaps a lower barrier, by up to that much. Its own record lists a doubt.", "r²SCAN": 6.68, "r²SCAN+rVV10": 6.79, "PBEsol": 6.49, "RPBE": 6.02}], "agreement": {"margin": 0.03, "all methods": {"on_each_member's_sign": {"agree": 12, "disagree": 0}, "on_each_pair's_order": {"agree": 65, "disagree": 0, "too_close_to_tell": 1}}, "r²SCAN+rVV10 against r²SCAN": {"on_each_member's_sign": {"agree": 12, "disagree": 0}, "on_each_pair's_order": {"agree": 66, "disagree": 0}, "mean_difference": 0.0725, "mean_absolute_difference_as_percent_of_the_mean_size": 1.7, "mean_absolute_difference_in_changes_between_members_as_percent_of_their_mean_size": 2.1}, "PBEsol against r²SCAN": {"on_each_member's_sign": {"agree": 12, "disagree": 0}, "on_each_pair's_order": {"agree": 66, "disagree": 0}, "mean_difference": -0.144, "mean_absolute_difference_as_percent_of_the_mean_size": 3.4, "mean_absolute_difference_in_changes_between_members_as_percent_of_their_mean_size": 2.8}, "RPBE against r²SCAN": {"on_each_member's_sign": {"agree": 12, "disagree": 0}, "on_each_pair's_order": {"agree": 65, "disagree": 0, "too_close_to_tell": 1}, "mean_difference": -0.412, "mean_absolute_difference_as_percent_of_the_mean_size": 9.7, "mean_absolute_difference_in_changes_between_members_as_percent_of_their_mean_size": 11.0}}}]}